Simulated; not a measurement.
{"subject": "Segregation of W to the (10-11)[1-210] symmetric tilt boundary of Ru (hcp)", "series": ["Guests at the (10-11)[1-210] symmetric tilt boundary of Ru (hcp), in which the guest changes", "W at the grain boundaries of Ru (hcp), in which the boundary changes", "W at the (10-11)[1-210] symmetric tilt boundary of hcp metals, in which the host changes"], "method": "Plane-wave PAW r²SCAN, at a cutoff of 450 eV, with no spin–orbit coupling, zero-point energy or entropy. The periodic cell has 140 sites and one guest for every 0.66 nm² of the boundary, 8.3 Å from its images. Its size is fixed, and its second boundary, whose atoms are held, is 14.4 Å away. The learned potential PET-MAD proposed forms at the boundary from 19 starts. r²SCAN relaxed 4 of those forms, mostly the likeliest to be lowest. The perfect crystal, in a cell of 96 sites, was searched likewise. The starts had the guest both on sites and in holes, and an atom that it replaces goes to the perfect crystal. A guest beside a vacancy wasn't tried, and a large one may lie lower there. Relaxations ran to 0.015 eV/Å, looser than the program's default, on 6 k-points with a Gaussian smearing of 0.25 eV. Each energy is a single point on 29 k-points, at a smearing of 0.15 eV, with a search for lower electronic states, extrapolated to no smearing. In those the program solves a few k-points and interpolates to the rest, which isn't its default, and the search's trials take a coarser mesh. The other cells' meshes are about as dense. The other methods are such single points on r²SCAN's lowest structures, scaled to their own volume of Ru: PBEsol (360 eV, lengths × 0.9954) and RPBE (360 eV, lengths × 1.0116). Neighbours are an element's atoms up to 1.25 times as far as its nearest. A segregation energy is a form's energy less that of the guest's lowest form in the perfect crystal, so a negative one means that the boundary binds it. Whether the guest would dissolve or precipitate isn't tested.", "known_errors": "In our tests on 14 cases in metals, twice the area moved the lowest segregation energy by 0.04 eV on average (6% of the mean size, and at most 0.20 eV), and the change in the work of separation by 0.05 eV on average (5% of the mean size, and at most 0.39 eV). Harder searches on other potentials found a form over 0.05 eV lower, in the bulk or at the boundary, in none of 40 random cases, and on the faces in 1 of 40.", "lab_check": "This sort missed its lab check, of segregation energies in metals. Differences between guests' enthalpies in one metal were off by 0.43 eV, or 139% of their measured size. The median of three of our higher-energy boundaries stood for a polycrystal. Ours is the lowest site's energy at 0 K, while a measurement is made hot, and averages over many sites.", "clean_boundary": {"method": "r²SCAN", "crystal": "hcp", "disorientation_deg": 57.59, "energy_J_m2": 0.591, "excess_volume_A": 0.06, "work_of_separation_J_m2": 5.73, "roomiest_hole_radius_A": 1.89, "roomiest_hole_radius_in_the_bulk_A": 1.89, "repeat_in_coincidence_cells": 1, "found_by": "A search of 1,969 trials on interatomic potentials, ranked by the learned PET-MAD, varied the grains' slide, the boundary's number of atoms and its repeat, at the crystal's composition. r²SCAN relaxed the lowest candidates, and this is the lowest of those that ended soundly, or the simplest that ties with it."}, "in_the_perfect_crystal": [{"form": "in place of Ru", "r²SCAN": {"site_without_the_guest": {"neighbours": "12 Ru at a mean 2.67 Å", "Voronoi_volume_A3": 13.5}, "guest_to_neighbours_A": {"Ru": [2.65, 2.65, 2.65, 2.65, 2.65, 2.65, 2.72, 2.72, 2.72, 2.72, 2.72, 2.72]}, "guest_Voronoi_volume_A3": 13.7, "largest_move_of_the_host_A": 0.02, "guest_Bader_charge_e": 0.91}}], "at_the_boundary": [{"form": "in place of Ru, on the plane (the roomiest site)", "such_places_per_nm2": 7.6, "r²SCAN": {"site_without_the_guest": {"neighbours": "13 Ru at a mean 2.75 Å", "Voronoi_volume_A3": 14.1}, "guest_to_neighbours_A": {"Ru": [2.63, 2.63, 2.63, 2.71, 2.71, 2.74, 2.74, 2.74, 2.74, 2.89, 2.89, 2.89, 2.89]}, "guest_Voronoi_volume_A3": 14.3, "largest_move_of_the_host_A": 0.03, "guest_Bader_charge_e": 0.89, "segregation_energy_eV": -0.21}}, {"form": "in place of Ru, 2.3 Å from the plane", "such_places_per_nm2": 15.21, "r²SCAN": {"site_without_the_guest": {"neighbours": "12 Ru at a mean 2.69 Å", "Voronoi_volume_A3": 13.7}, "guest_to_neighbours_A": {"Ru": [2.52, 2.61, 2.65, 2.65, 2.71, 2.71, 2.71, 2.71, 2.72, 2.72, 2.87, 2.88]}, "guest_Voronoi_volume_A3": 13.9, "largest_move_of_the_host_A": 0.03, "guest_Bader_charge_e": 0.92, "segregation_energy_eV": -0.05}}, {"form": "in place of Ru, 1.9 Å from the plane", "such_places_per_nm2": 15.21, "r²SCAN": {"site_without_the_guest": {"neighbours": "12 Ru at a mean 2.68 Å", "Voronoi_volume_A3": 13.6}, "guest_to_neighbours_A": {"Ru": [2.6, 2.64, 2.64, 2.68, 2.71, 2.71, 2.71, 2.71, 2.72, 2.72, 2.74, 2.74]}, "guest_Voronoi_volume_A3": 13.8, "largest_move_of_the_host_A": 0.03, "guest_Bader_charge_e": 0.9, "segregation_energy_eV": -0.02}}, {"form": "in place of Ru, on the plane (the tightest site)", "such_places_per_nm2": 7.6, "r²SCAN": {"site_without_the_guest": {"neighbours": "11 Ru at a mean 2.61 Å", "Voronoi_volume_A3": 13.0}, "guest_to_neighbours_A": {"Ru": [2.53, 2.53, 2.61, 2.61, 2.64, 2.64, 2.64, 2.64, 2.65, 2.72, 2.72]}, "guest_Voronoi_volume_A3": 13.2, "largest_move_of_the_host_A": 0.04, "guest_Bader_charge_e": 0.91, "segregation_energy_eV": 0.1}}], "lowest_form": {"segregation_energy_eV": {"r²SCAN": -0.21, "PBEsol": -0.24, "RPBE": -0.19}, "agreement": "The methods agree on the sign. In r²SCAN, PBEsol and RPBE the boundary binds the guest. They span 0.05 eV, or 21% of the largest."}, "cohesion": {"method": "The cell is parted at the weakest cut that was found for the clean boundary (others may be as weak) by 13 Å of vacuum, with a dipole correction, and relaxed. The change in the work of separation is the guest's energy on the faces less that in its lowest form at the boundary (Rice and Wang's measure), so a positive one strengthens it and a negative one embrittles it. This is ideal brittle parting, with no plasticity, and it matters only as far as the guest gathers there. r²SCAN relaxed 3 of the potential's forms on the faces.", "lab_check": "This sort passed its lab check, of the sign of a guest's effect on cohesion in metals. Most of those measurements are loose, and the size of the change is unchecked.", "with_the_guest_in_its_lowest_form_on_or_just_under_either_face": {"form": "in place of Ru, 2.2 Å beneath the outermost plane of a face", "r²SCAN": {"site_without_the_guest": {"neighbours": "12 Ru at a mean 2.66 Å", "Voronoi_volume_A3": 13.3}, "guest_to_neighbours_A": {"Ru": [2.52, 2.63, 2.63, 2.64, 2.65, 2.66, 2.7, 2.7, 2.71, 2.71, 2.77, 2.77]}, "guest_Voronoi_volume_A3": 13.5, "largest_move_of_the_host_A": 0.05, "guest_Bader_charge_e": 0.99, "change_in_work_function_eV": -0.02, "segregation_energy_eV": -0.3}, "change_in_work_of_separation_eV_per_guest": {"r²SCAN": -0.09, "PBEsol": -0.05, "RPBE": -0.09}, "at_this_coverage": {"r²SCAN": {"J_m2": -0.02, "percent_of_the_clean_work": -0.4}}, "agreement": "In r²SCAN and RPBE it lowers the work of separation of the boundary. In PBEsol the value is within 0.05 eV of zero. They span 0.04 eV, or 44% of the largest."}, "with_the_guest_left_where_that_cut_finds_it": {"form": "in place of Ru, 0.3 Å beneath the outermost plane of a face", "r²SCAN": {"site_without_the_guest": {"neighbours": "9 Ru at a mean 2.65 Å"}, "guest_to_neighbours_A": {"Ru": [2.62, 2.62, 2.62, 2.63, 2.63, 2.67, 2.67, 2.72, 2.72]}, "largest_move_of_the_host_A": 0.03, "guest_Bader_charge_e": 0.76, "change_in_work_function_eV": 0.02, "segregation_energy_eV": 0.3}, "change_in_work_of_separation_eV_per_guest": {"r²SCAN": 0.51, "PBEsol": 0.48, "RPBE": 0.52}, "at_this_coverage": {"r²SCAN": {"J_m2": 0.12, "percent_of_the_clean_work": 2.2}}, "agreement": "The methods agree on the sign. In r²SCAN, PBEsol and RPBE it raises the work of this parting, which isn't the easiest. They span 0.04 eV, or 8% of the largest."}}, "structure": {"about": "The lowest form at the boundary, relaxed in r²SCAN, in Å, from the guest outwards. The boundary is normal to z.", "cell": [[6.76, -4.863, 0.0], [6.76, 4.863, 0.0], [0.0, 0.0, 28.861]], "atoms": "W 0.00 0.00 0.00; Ru 1.35 -2.25 0.00; Ru -1.35 -2.25 0.00; Ru 0.00 2.63 0.00; Ru 2.71 0.01 0.00; Ru -2.71 0.01 0.00; Ru 1.36 1.43 1.90; Ru 1.36 1.43 -1.90; Ru -1.36 1.43 -1.90; Ru -1.36 1.43 1.90; Ru 1.35 -1.15 2.28; Ru 1.35 -1.15 -2.28; Ru -1.35 -1.15 2.28; Ru -1.35 -1.15 -2.28; Ru 2.70 2.62 0.00; Ru -2.70 2.62 0.00; Ru 0.00 -3.43 -1.89; Ru 0.00 -3.43 1.89; Ru 0.00 0.34 -3.98; Ru 0.00 0.34 3.98; Ru 0.00 3.70 -2.28; Ru 0.00 3.71 2.28; Ru 4.05 1.43 1.89; Ru 4.05 1.43 -1.89; Ru -4.06 1.43 -1.89; Ru -4.06 1.43 1.89; Ru -4.05 -1.14 -2.28; Ru 4.05 -1.14 2.27; Ru -4.05 -1.14 2.28; Ru 4.05 -1.14 -2.28; Ru 2.70 0.34 -3.98; Ru 2.70 0.34 3.98; Ru -2.70 0.34 -3.98; Ru -2.70 0.34 3.98; Ru 0.00 -2.28 -4.30; Ru 0.00 -2.28 4.30; Ru -1.35 2.59 4.31; Ru 1.35 2.59 4.31; Ru -1.35 2.59 -4.31; Ru 1.35 2.59 -4.31; Ru 5.42 -0.01 0.00; Ru -5.42 -0.01 0.00; Ru -2.71 -2.27 -4.31; Ru 2.71 -2.27 4.31; Ru 2.71 -2.27 -4.31; Ru -2.71 -2.27 4.31; Ru 1.35 -0.78 -6.02; Ru 1.35 -0.79 6.02; Ru -1.35 -0.78 -6.02; Ru -1.35 -0.79 6.02; Ru 0.00 1.46 -6.37; Ru 0.00 1.46 6.37; Ru 5.41 0.34 3.98; Ru 5.41 0.34 -3.98; Ru -5.41 0.34 -3.98; Ru -5.41 0.34 3.98; Ru -2.70 1.46 -6.37; Ru -2.71 1.46 6.37; Ru 2.71 1.46 6.37; Ru 2.71 1.46 -6.37; Ru 0.00 4.08 6.02; Ru 0.00 4.08 -6.02; Ru 4.06 -0.78 6.02; Ru -4.06 -0.78 -6.02; Ru 4.06 -0.78 -6.02; Ru -4.06 -0.78 6.02; Ru -1.35 -3.40 -6.37; Ru 1.35 -3.40 -6.37; Ru -1.35 -3.41 6.37; Ru 1.35 -3.41 6.37; Ru 0.00 -1.91 8.07; Ru 0.00 -1.91 -8.07; Ru -1.35 0.33 -8.42; Ru 1.35 0.33 -8.42; Ru -1.35 0.33 8.42; Ru 1.35 0.33 8.42; Ru 1.35 2.95 -8.07; Ru -1.35 2.95 -8.07; Ru -1.35 2.95 8.07; Ru 1.35 2.95 8.07; Ru -2.70 -1.91 8.07; Ru -2.70 -1.91 -8.07; Ru 2.70 -1.91 -8.07; Ru 2.70 -1.91 8.07; Ru -4.05 0.33 -8.42; Ru -4.05 0.33 8.42; Ru 4.06 0.33 -8.42; Ru 4.06 0.33 8.42; Ru 0.00 -4.53 -8.42; Ru 0.00 -4.53 8.42; Ru 0.00 1.82 -10.14; Ru 0.00 1.82 10.14; Ru 0.00 -0.80 -10.46; Ru 0.00 -0.80 10.46; Ru -2.70 1.82 -10.14; Ru 2.71 1.82 -10.14; Ru -2.70 1.82 10.14; Ru 2.71 1.82 10.14; Ru -1.35 -3.04 -10.14; Ru 1.35 -3.04 -10.14; Ru -1.35 -3.04 10.14; Ru 1.35 -3.04 10.14; Ru -2.70 -0.80 -10.46; Ru -2.70 -0.80 10.46; Ru 2.71 -0.80 -10.46; Ru 2.71 -0.80 10.46; Ru -5.41 -0.80 -10.46; Ru -5.41 -0.80 10.46; Ru 5.41 -0.80 -10.46; Ru 5.41 -0.80 10.46; Ru -1.35 0.69 -12.15; Ru 1.35 0.69 -12.15; Ru -1.35 0.69 12.15; Ru 1.35 0.69 12.15; Ru -1.35 -1.88 -12.55; Ru 1.35 -1.88 -12.55; Ru -1.35 -1.88 12.55; Ru 1.35 -1.88 12.55; Ru -4.06 0.69 -12.15; Ru 4.06 0.69 -12.15; Ru -4.06 0.69 12.16; Ru 4.06 0.69 12.16; Ru 0.00 -4.17 -12.15; Ru 0.00 -4.17 12.16; Ru 0.00 2.98 -12.55; Ru 0.00 2.98 12.55; Ru -4.05 -1.88 -12.55; Ru -4.05 -1.88 12.55; Ru 4.06 -1.88 -12.55; Ru 4.06 -1.88 12.55; Ru 0.00 -0.45 -14.43; Ru -1.35 1.78 -14.43; Ru 1.35 1.78 -14.43; Ru -2.70 -0.45 -14.43; Ru 2.71 -0.45 -14.43; Ru 0.00 -3.08 -14.43; Ru -4.05 1.78 -14.43; Ru 4.06 1.78 -14.43; Ru -5.41 -0.45 -14.43; Ru 5.41 -0.45 -14.43"}, "run_times": ["relaxations with the learned potential PET-MAD, which propose the guest's sites, 3 runs (96 to 140 atoms): 101 to 172 s each on 16 vCPUs (AMD EPYC, Intel Xeon).", "r²SCAN relaxation, 10 runs (96 to 140 atoms): 79 to 957 s each on 8 vCPUs (AMD EPYC).", "r²SCAN single point, with a search for lower electronic states, in the DFT code, 2 runs (96 atoms): 659 to 1,016 s each on 8 vCPUs (AMD EPYC).", "PBEsol stresses of the perfect crystal, for its lattice, in the DFT code (2 atoms): 13 s on 16 vCPUs (AMD EPYC).", "PBEsol single point, with a search for lower electronic states, in the DFT code, 2 runs (96 atoms): 295 to 507 s each on 8 vCPUs (AMD EPYC).", "RPBE stresses of the perfect crystal, for its lattice, in the DFT code (2 atoms): 13 s on 16 vCPUs (AMD EPYC).", "RPBE single point, with a search for lower electronic states, in the DFT code, 2 runs (96 atoms): 255 to 516 s each on 8 vCPUs (AMD EPYC).", "r²SCAN single point, with a search for lower electronic states, in the DFT code (140 atoms): 46 s on one H100.", "r²SCAN single point, with a search for lower electronic states, in the DFT code, 8 runs (140 atoms): 45 to 79 s each on one H200.", "PBEsol single point, with a search for lower electronic states, in the DFT code, 5 runs (140 atoms): 20 to 48 s each on one H200.", "RPBE single point, with a search for lower electronic states, in the DFT code, 5 runs (140 atoms): 23 to 40 s each on one H200.", "r²SCAN relaxation, 2 runs (140 atoms): 16 to 17 s each on one H100.", "r²SCAN relaxation, 3 runs (140 atoms): 15 to 20 s each on one H200."]}